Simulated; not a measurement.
{"series": "Guests at the Σ5 (210)[001] symmetric tilt boundary of Nb (bcc)", "what_changes": "the guest", "about": "These values are gathered from the members' own records, and the series may have further members that aren't given here. A pair of members is compared in the methods that have both. The methods disagree on it if two put it in opposite orders, each by more than any stated margin, and it's otherwise too close to tell if one is within that margin. Signs are counted likewise. A percentage is null where the mean size is within the margin. Agreement between methods doesn't show that they're right.", "quantities": [{"quantity": "segregation energy, in eV: the guest's lowest form at the boundary less its lowest in the bulk, so negative where it's bound", "methods_and_checks": [{"for": ["C"], "about": "r²SCAN relaxations, from a learned potential's search, with the other methods as single points on those structures, scaled to their own lattices. They're at 0 K, with one guest in a small periodic cell. In our tests on 14 cases in metals, twice the area moved the lowest segregation energy by 0.04 eV on average (6% of the mean size, and at most 0.20 eV), and the change in the work of separation by 0.05 eV on average (5% of the mean size, and at most 0.39 eV). Harder searches on other potentials found a form over 0.05 eV lower, in the bulk or at the boundary, in none of 40 random cases, and on the faces in 1 of 40. This sort missed its lab check, of segregation energies in metals. Differences between guests' enthalpies in one metal were off by 0.43 eV, or 139% of their measured size. The median of three of our higher-energy boundaries stood for a polycrystal. Ours is the lowest site's energy at 0 K, while a measurement is made hot, and averages over many sites."}, {"for": ["Co"], "about": "r²SCAN relaxations, from a learned potential's search, with the other methods as single points on those structures, scaled to their own lattices. They're at 0 K, with one guest in a small periodic cell. In our tests on 14 cases in metals, twice the area moved the lowest segregation energy by 0.04 eV on average (6% of the mean size, and at most 0.20 eV), and the change in the work of separation by 0.05 eV on average (5% of the mean size, and at most 0.39 eV). Harder searches on other potentials found a form over 0.05 eV lower, in the bulk or at the boundary, in none of 40 random cases, and on the faces in 1 of 40. This sort missed its lab check, of segregation energies in metals. Differences between guests' enthalpies in one metal were off by 0.43 eV, or 139% of their measured size. The median of three of our higher-energy boundaries stood for a polycrystal. Ours is the lowest site's energy at 0 K, while a measurement is made hot, and averages over many sites."}], "members": [{"member": "C", "r²SCAN": -0.74, "PBEsol": -0.95, "RPBE": -0.76}, {"member": "Co", "note": "In its lowest form at the boundary the two sides have sheared by 0.4 Å, which one atom couldn't do to a wide boundary, so its energy depends on the cell's coverage.", "r²SCAN": -0.62, "PBEsol": -0.72, "RPBE": -0.73}], "agreement": {"margin": 0.05, "PBEsol against r²SCAN": {"on_each_member's_sign": {"agree": 2, "disagree": 0}, "on_each_pair's_order": {"agree": 1, "disagree": 0}, "mean_difference": -0.155, "mean_absolute_difference_as_percent_of_the_mean_size": 22.8, "mean_absolute_difference_in_changes_between_members_as_percent_of_their_mean_size": 91.7}, "RPBE against r²SCAN": {"on_each_member's_sign": {"agree": 2, "disagree": 0}, "on_each_pair's_order": {"agree": 0, "disagree": 0, "too_close_to_tell": 1}, "mean_difference": -0.065, "mean_absolute_difference_as_percent_of_the_mean_size": 9.6, "mean_absolute_difference_in_changes_between_members_as_percent_of_their_mean_size": 75.0}}}, {"quantity": "change in the ideal work of separation, in eV for each guest, when the boundary is parted into two free faces, with the guest in its lowest form on or just under either face", "methods_and_checks": [{"for": ["C"], "about": "r²SCAN relaxations, from a learned potential's search, with the other methods as single points on those structures, scaled to their own lattices. They're at 0 K, with one guest in a small periodic cell. In our tests on 14 cases in metals, twice the area moved the lowest segregation energy by 0.04 eV on average (6% of the mean size, and at most 0.20 eV), and the change in the work of separation by 0.05 eV on average (5% of the mean size, and at most 0.39 eV). Harder searches on other potentials found a form over 0.05 eV lower, in the bulk or at the boundary, in none of 40 random cases, and on the faces in 1 of 40. This sort passed its lab check, of the sign of a guest's effect on cohesion in metals. Most of those measurements are loose, and the size of the change is unchecked."}, {"for": ["Co"], "about": "r²SCAN relaxations, from a learned potential's search, with the other methods as single points on those structures, scaled to their own lattices. They're at 0 K, with one guest in a small periodic cell. In our tests on 14 cases in metals, twice the area moved the lowest segregation energy by 0.04 eV on average (6% of the mean size, and at most 0.20 eV), and the change in the work of separation by 0.05 eV on average (5% of the mean size, and at most 0.39 eV). Harder searches on other potentials found a form over 0.05 eV lower, in the bulk or at the boundary, in none of 40 random cases, and on the faces in 1 of 40. This sort passed its lab check, of the sign of a guest's effect on cohesion in metals. Most of those measurements are loose, and the size of the change is unchecked."}], "members": [{"member": "C", "r²SCAN": 0.49, "PBEsol": 0.58, "RPBE": 0.45}, {"member": "Co", "note": "In its lowest form at the boundary the two sides have sheared by 0.4 Å, which one atom couldn't do to a wide boundary, so its energy depends on the cell's coverage.", "r²SCAN": 0.54, "PBEsol": 0.69, "RPBE": 0.6}], "agreement": {"margin": 0.05, "PBEsol against r²SCAN": {"on_each_member's_sign": {"agree": 2, "disagree": 0}, "on_each_pair's_order": {"agree": 0, "disagree": 0, "too_close_to_tell": 1}, "mean_difference": 0.12, "mean_absolute_difference_as_percent_of_the_mean_size": 23.3, "mean_absolute_difference_in_changes_between_members_as_percent_of_their_mean_size": 120.0}, "RPBE against r²SCAN": {"on_each_member's_sign": {"agree": 2, "disagree": 0}, "on_each_pair's_order": {"agree": 0, "disagree": 0, "too_close_to_tell": 1}, "mean_difference": 0.01, "mean_absolute_difference_as_percent_of_the_mean_size": 9.7, "mean_absolute_difference_in_changes_between_members_as_percent_of_their_mean_size": 200.0}}}]}